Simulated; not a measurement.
{"material": "P6₃/mmc MoSe₂(0001) on P-4m2 AlGaAs₂(112) [zincblende (110)]", "family": "junctions of semiconductors and insulators", "design": {"substrate": "AlGaAs2", "film": "MoSe2", "fit": 1}, "method": "One abrupt interface between two stoichiometric slabs in vacuum, at 0 K, with the film strained to the substrate. Indices are on the axes of each space group's standard setting. Each crystal was relaxed beforehand in r²SCAN+rVV10 in VASP. The learned potential PET-MAD ranked its faces and endings, and with D3 chose the arrangement, and but for magnetic metals and some other magnets set the film's thinning and inner displacements and each slab's far face, which DFT holds as they are. r²SCAN+rVV10 in our DFT code (PAW, 480 eV, dipole correction) relaxed up to 6 Å on each side of the interface, and the same atoms of each slab alone, for up to three pairs of endings. The values are those of the pair with the highest work of separation less the cost of its two cuts, which is the potential's less what the bare slabs gain in DFT. Band edges are those of the unstrained bulk crystals in HSE06, plus any spin–orbit shift from r²SCAN in VASP, lined up by the atoms' potentials in each slab's middle, and followed to the interface along any field there.", "check_against_measurements": {"summary": "The valence offsets were compared with published measurements on 103 pairs, whatever face was measured, and the conduction offsets on 40, many of them derived from measured gaps. They were 0.91 and 0.93 eV off (root mean square). Half of the valence offsets were within 0.38 eV, but 19 missed by over 1 eV, and the worst by 3.9 eV. Sorted afterwards, those with a face that is said to be made neutral by a partly filled plane, or with a warning of a field, did no better than predicting no change, and those with a gap of over 6 eV were about 1.2 eV off. The work and the dipole are unchecked. About a fifth of the library was added after this comparison: most of its magnets, ordered alloys and semimetals, every crystal of over 24 atoms, and those with Pr, Nd or a noble gas.", "properties": {"valence offset": {"bar": "missed, with a mean error in a change of 0.92 eV, against a bar of 0.35 and 1.76 for predicting no change", "least_change_taken_as_resolved": "0.95 eV"}, "conduction offset": {"bar": "missed, with a mean error in a change of 0.70 eV, against a bar of 0.35 and 1.42 for predicting no change", "least_change_taken_as_resolved": "0.95 eV"}}}, "warnings": ["AlGaAs₂ is a small ordered cell, which stands for a crystal whose mixed atoms are usually disordered. Its gap and band edges may differ from a random one's by a few tenths of an eV.", "Nothing tests how far the two crystals would react in time, or whether this interface could be grown. Other faces, endings or oxygen contents can give very different values."], "caution": "Some of these results are doubtful; see the notes after them.", "substrate": {"formula": "AlGaAs2", "space_group": "P-4m2", "lattice_lengths_A": [3.996, 3.996, 5.672], "face": "(112)", "cells_in_the_ending": 1, "outer_planes_before_relaxing": "AlGaAs₂, AlGaAs₂ at 2.0 Å", "on_the_relaxed_bare_face": "each element's outermost atom lies at a depth of 0.0 Å for As, 0.7 Å for Ga and 0.7 Å for Al", "hse06_gap_eV": 1.75, "r2scan_rvv10_gap_without_spin_orbit_coupling_eV": 1.46, "spin_orbit_coupling_included": true, "bare_ionisation_energy_eV": 5.47, "bare_electron_affinity_eV": 3.72}, "film": {"formula": "MoSe2", "space_group": "P6_3/mmc", "lattice_lengths_A": [3.31, 3.31, 13.126], "face": "(0001)", "cells_in_the_ending": 1, "outer_planes_before_relaxing": "Se, Mo at 1.7 Å", "on_the_relaxed_bare_face": "each element's outermost atom lies at a depth of 0.0 Å for Se and 1.7 Å for Mo", "note": "The lattice lengths are the unstrained crystal's, and the bare levels the strained film's.", "hse06_gap_eV": 1.4, "r2scan_rvv10_gap_without_spin_orbit_coupling_eV": 1.0, "spin_orbit_coupling_included": true, "bare_ionisation_energy_eV": 5.29, "bare_electron_affinity_eV": 3.89}, "fit": "10 cells of MoSe₂(0001) on 2 of AlGaAs₂(112), with [1-100] along [1-10], in 90.5 Å² and 208 atoms; the film is strained by −1.4% and −3.2% in the plane and +1.5% along its normal", "values": {"valence_offset_eV": 0.19, "conduction_offset_eV": -0.16, "work_of_separation_J_per_m2": 0.26, "shortest_distance_across_A": 3.52, "interface_dipole_eV": 0.02, "alignment": "straddling (type I), with the lower conduction edge in MoSe₂ and the higher valence edge in MoSe₂"}, "standard_errors": {}, "definitions": {"valence_offset_eV": "The film's valence edge less the substrate's.", "conduction_offset_eV": "The film's conduction edge less the substrate's.", "work_of_separation_J_per_m2": "The energy to part the interface into two relaxed slabs, with the film still strained.", "shortest_distance_across_A": "The shortest distance between an atom of the substrate and one of the film.", "interface_dipole_eV": "How far joining raises the film's levels against the substrate's, from where a common vacuum level puts them."}, "search": ["the learned potential PET-MAD, with D3's dispersion, relaxed 32 placings, and has a work of separation of 0.28 J/m² for this one", "AlGaAs₂ ends, before relaxing and in one cell of its face, in AlGaAs₂, AlGaAs₂ at 2.0 Å", "MoSe₂ ends, before relaxing and in one cell of its face, in Se, Mo at 1.7 Å", "AlGaAs₂'s indices are on its ordered cell's axes, and its (112) is the (110) face of its parent zincblende"], "other_endings": [], "bonding": "shortest distance across 3.52 Å (Se–As, the film's atom first); contacts within 1.17 times their covalent radii and 0.7 Å of both atoms' shortest: none", "structure": {"cell_A": [[5.651, 0.0, 0.0], [0.0, 16.013, 0.0], [0.0, 0.0, 60.48]], "symbols": "As Ga Al As As Ga Al As As Ga Al As As Ga Al As As Ga Al As As Ga Al As As Ga Al As As Ga Al As As Ga Al As As Ga Al As As Ga Al As As Ga Al As As Ga Al As As Ga Al As As Ga Al As As Ga Al As As Ga Al As As Ga Al As As Ga Al As As Ga Al As As Ga Al As As Ga Al As Se Mo Se Se Mo Se Se Mo Se Se Mo Se Se Mo Se Se Mo Se Se Mo Se Se Mo Se Se Mo Se Se Mo Se Se Mo Se Se Mo Se Se Mo Se Se Mo Se Se Mo Se Se Mo Se Se Mo Se Se Mo Se Se Mo Se Se Mo Se Se Mo Se Se Mo Se Se Mo Se Se Mo Se Se Mo Se Se Mo Se Se Mo Se Se Mo Se Se Mo Se Se Mo Se Se Mo Se Se Mo Se Se Mo Se Se Mo Se Se Mo Se Se Mo Se Se Mo Se Se Mo Se Se Mo Se Se Mo Se", "substrate_atoms": 88, "positions_from_the_learned_potential_A": [[4.04, 1.96, 6.79], [5.23, 3.95, 7.47], [5.23, 7.97, 7.46], [4.07, 5.96, 6.8], [1.42, 7.96, 9.03], [2.84, 1.95, 8.95], [2.84, 5.96, 8.92], [1.42, 3.96, 9.05], [4.21, 5.95, 11.0], [5.63, 7.95, 11.04], [5.64, 3.96, 11.04], [4.22, 1.96, 11.01], [1.41, 3.95, 13.02], [2.83, 5.95, 13.02], [2.83, 1.95, 13.02], [1.41, 7.96, 13.03], [4.24, 1.96, 15.02], [0.0, 3.96, 15.03], [0.0, 7.96, 15.03], [4.24, 5.96, 15.03], [1.41, 7.97, 17.02], [2.83, 1.96, 17.03], [2.83, 5.97, 17.03], [1.41, 3.97, 17.03], [4.24, 5.97, 19.03], [0.0, 7.98, 19.03], [0.0, 3.97, 19.03], [4.24, 1.97, 19.03], [1.41, 3.98, 21.03], [2.83, 5.98, 21.03], [2.83, 1.98, 21.03], [1.41, 7.99, 21.03], [4.22, 1.97, 23.04], [5.63, 3.98, 23.01], [5.64, 7.98, 23.01], [4.21, 5.99, 23.05], [1.42, 7.98, 25.01], [2.84, 1.97, 25.1], [2.84, 5.97, 25.11], [1.42, 3.98, 25.03], [4.06, 5.98, 27.23], [5.25, 16.0, 26.59], [5.25, 3.97, 26.6], [4.04, 1.97, 27.25], [4.04, 9.97, 6.79], [5.23, 11.96, 7.47], [5.23, 15.98, 7.46], [4.07, 13.96, 6.8], [1.42, 15.96, 9.03], [2.84, 9.96, 8.95], [2.84, 13.97, 8.92], [1.42, 11.97, 9.05], [4.21, 13.96, 11.0], [5.63, 15.96, 11.04], [5.64, 11.97, 11.04], [4.22, 9.97, 11.01], [1.41, 11.96, 13.02], [2.83, 13.96, 13.02], [2.83, 9.96, 13.02], [1.41, 15.96, 13.03], [4.24, 9.96, 15.02], [0.0, 11.97, 15.03], [0.0, 15.97, 15.03], [4.24, 13.97, 15.03], [1.41, 15.97, 17.02], [2.83, 9.97, 17.03], [2.83, 13.97, 17.03], [1.41, 11.98, 17.03], [4.24, 13.98, 19.03], [5.65, 15.98, 19.03], [0.0, 11.98, 19.03], [4.24, 9.98, 19.03], [1.41, 11.99, 21.03], [2.83, 13.99, 21.03], [2.83, 9.99, 21.03], [1.41, 15.99, 21.03], [4.22, 9.98, 23.04], [5.64, 11.99, 23.02], [5.64, 15.99, 23.01], [4.21, 13.99, 23.06], [1.42, 15.98, 25.01], [2.84, 9.98, 25.09], [2.84, 13.97, 25.11], [1.42, 11.98, 25.04], [4.07, 14.0, 27.23], [5.25, 7.98, 26.58], [5.26, 11.98, 26.63], [4.05, 9.97, 27.24], [0.81, 10.27, 53.69], [1.76, 8.67, 52.01], [0.81, 10.27, 50.34], [1.73, 8.66, 47.04], [0.78, 10.26, 45.35], [1.73, 8.66, 43.67], [0.79, 10.27, 40.38], [1.74, 8.66, 38.69], [0.79, 10.26, 37.01], [5.46, 8.66, 33.79], [4.51, 10.26, 32.11], [5.47, 8.65, 30.43], [0.81, 13.47, 53.69], [1.76, 11.87, 52.01], [0.81, 13.47, 50.34], [1.73, 11.87, 47.04], [0.78, 13.47, 45.35], [1.73, 11.87, 43.67], [0.79, 13.47, 40.38], [1.74, 11.87, 38.69], [0.79, 13.47, 37.01], [5.45, 11.86, 33.8], [4.51, 13.46, 32.11], [5.46, 11.86, 30.43], [3.63, 11.87, 53.69], [4.58, 10.27, 52.01], [3.63, 11.87, 50.34], [4.56, 10.26, 47.04], [3.61, 11.87, 45.35], [4.56, 10.27, 43.67], [3.62, 11.87, 40.38], [4.57, 10.26, 38.69], [3.62, 11.87, 37.01], [2.64, 10.26, 33.8], [1.68, 11.86, 32.13], [2.62, 10.26, 30.45], [0.81, 0.66, 53.69], [1.76, 15.07, 52.01], [0.81, 0.66, 50.34], [1.73, 15.07, 47.04], [0.78, 0.66, 45.35], [1.73, 15.07, 43.67], [0.79, 0.66, 40.38], [1.74, 15.07, 38.69], [0.79, 0.66, 37.01], [5.46, 15.06, 33.79], [4.52, 0.65, 32.11], [5.47, 15.07, 30.43], [3.63, 15.07, 53.69], [4.58, 13.47, 52.01], [3.63, 15.07, 50.34], [4.56, 13.47, 47.04], [3.61, 15.07, 45.35], [4.56, 13.47, 43.67], [3.62, 15.07, 40.38], [4.57, 13.47, 38.69], [3.62, 15.07, 37.01], [2.64, 13.46, 33.79], [1.69, 15.06, 32.12], [2.63, 13.45, 30.44], [0.81, 3.86, 53.69], [1.76, 2.26, 52.01], [0.81, 3.86, 50.34], [1.73, 2.26, 47.04], [0.78, 3.86, 45.35], [1.73, 2.26, 43.67], [0.79, 3.86, 40.38], [1.74, 2.26, 38.69], [0.79, 3.86, 37.01], [5.48, 2.25, 33.78], [4.52, 3.85, 32.11], [5.49, 2.25, 30.44], [3.63, 2.26, 53.69], [4.58, 0.66, 52.01], [3.63, 2.26, 50.34], [4.56, 0.66, 47.04], [3.61, 2.26, 45.35], [4.56, 0.66, 43.67], [3.62, 2.26, 40.38], [4.57, 0.66, 38.69], [3.62, 2.26, 37.01], [2.65, 0.65, 33.79], [1.71, 2.25, 32.11], [2.64, 0.64, 30.43], [0.81, 7.07, 53.69], [1.76, 5.46, 52.01], [0.81, 7.07, 50.34], [1.73, 5.46, 47.04], [0.78, 7.06, 45.35], [1.73, 5.46, 43.67], [0.79, 7.06, 40.38], [1.74, 5.46, 38.69], [0.79, 7.06, 37.01], [5.47, 5.45, 33.79], [4.52, 7.06, 32.11], [5.49, 5.45, 30.44], [3.63, 5.47, 53.69], [4.58, 3.86, 52.01], [3.63, 5.46, 50.34], [4.56, 3.86, 47.04], [3.61, 5.46, 45.35], [4.56, 3.86, 43.67], [3.62, 5.46, 40.38], [4.57, 3.86, 38.69], [3.62, 5.46, 37.01], [2.65, 3.85, 33.79], [1.71, 5.45, 32.12], [2.65, 3.85, 30.42], [3.63, 8.67, 53.69], [4.58, 7.07, 52.01], [3.63, 8.67, 50.34], [4.56, 7.06, 47.04], [3.61, 8.66, 45.35], [4.56, 7.06, 43.67], [3.62, 8.66, 40.38], [4.57, 7.06, 38.69], [3.62, 8.66, 37.01], [2.65, 7.05, 33.79], [1.69, 8.65, 32.13], [2.64, 7.07, 30.43]], "relaxed_positions_A": [[4.04, 1.96, 6.79], [5.23, 3.95, 7.47], [5.23, 7.97, 7.46], [4.07, 5.96, 6.8], [1.42, 7.96, 9.03], [2.84, 1.95, 8.95], [2.84, 5.96, 8.92], [1.42, 3.96, 9.05], [4.21, 5.95, 11.0], [5.63, 7.95, 11.04], [5.64, 3.96, 11.04], [4.22, 1.96, 11.01], [1.41, 3.95, 13.02], [2.83, 5.95, 13.02], [2.83, 1.95, 13.02], [1.41, 7.96, 13.03], [4.24, 1.96, 15.02], [0.0, 3.96, 15.03], [0.0, 7.96, 15.03], [4.24, 5.96, 15.03], [1.41, 7.97, 17.02], [2.83, 1.96, 17.03], [2.83, 5.97, 17.03], [1.41, 3.97, 17.03], [4.24, 5.97, 19.03], [0.0, 7.98, 19.03], [0.0, 3.97, 19.03], [4.24, 1.97, 19.03], [1.41, 3.98, 21.03], [2.83, 5.98, 21.03], [2.83, 1.98, 21.03], [1.41, 7.99, 21.03], [4.22, 1.97, 23.04], [5.64, 3.98, 23.01], [5.64, 7.98, 23.01], [4.21, 5.98, 23.05], [1.43, 7.98, 25.01], [2.85, 1.97, 25.09], [2.84, 5.98, 25.11], [1.43, 3.97, 25.02], [4.07, 5.98, 27.23], [5.26, 16.0, 26.6], [5.25, 3.97, 26.59], [4.04, 1.97, 27.25], [4.04, 9.97, 6.79], [5.23, 11.96, 7.47], [5.23, 15.98, 7.46], [4.07, 13.96, 6.8], [1.42, 15.96, 9.03], [2.84, 9.96, 8.95], [2.84, 13.97, 8.92], [1.42, 11.97, 9.05], [4.21, 13.96, 11.0], [5.63, 15.96, 11.04], [5.64, 11.97, 11.04], [4.22, 9.97, 11.01], [1.41, 11.96, 13.02], [2.83, 13.96, 13.02], [2.83, 9.96, 13.02], [1.41, 15.96, 13.03], [4.24, 9.96, 15.02], [0.0, 11.97, 15.03], [0.0, 15.97, 15.03], [4.24, 13.97, 15.03], [1.41, 15.97, 17.02], [2.83, 9.97, 17.03], [2.83, 13.97, 17.03], [1.41, 11.98, 17.03], [4.24, 13.98, 19.03], [5.65, 15.98, 19.03], [0.0, 11.98, 19.03], [4.24, 9.98, 19.03], [1.41, 11.99, 21.03], [2.83, 13.99, 21.03], [2.83, 9.99, 21.03], [1.41, 15.99, 21.03], [4.22, 9.98, 23.04], [5.64, 11.99, 23.01], [5.64, 15.98, 23.01], [4.21, 13.99, 23.05], [1.43, 15.98, 25.01], [2.85, 9.99, 25.09], [2.84, 13.98, 25.11], [1.42, 11.98, 25.03], [4.08, 13.99, 27.23], [5.26, 7.98, 26.59], [5.25, 11.98, 26.61], [4.05, 9.97, 27.24], [0.81, 10.27, 53.92], [1.75, 8.67, 52.24], [0.8, 10.27, 50.56], [1.73, 8.66, 47.26], [0.78, 10.26, 45.58], [1.73, 8.66, 43.9], [0.79, 10.26, 40.6], [1.74, 8.66, 38.92], [0.79, 10.26, 37.24], [5.46, 8.66, 33.8], [4.51, 10.26, 32.11], [5.48, 8.65, 30.44], [0.81, 13.47, 53.92], [1.75, 11.87, 52.24], [0.8, 13.47, 50.56], [1.73, 11.86, 47.26], [0.78, 13.47, 45.58], [1.73, 11.87, 43.9], [0.79, 13.47, 40.6], [1.74, 11.86, 38.92], [0.79, 13.47, 37.24], [5.46, 11.86, 33.8], [4.51, 13.46, 32.11], [5.47, 11.86, 30.43], [3.63, 11.87, 53.92], [4.58, 10.27, 52.24], [3.63, 11.87, 50.56], [4.56, 10.26, 47.26], [3.61, 11.86, 45.58], [4.56, 10.26, 43.9], [3.61, 11.87, 40.6], [4.56, 10.26, 38.92], [3.62, 11.86, 37.24], [2.64, 10.26, 33.81], [1.69, 11.86, 32.14], [2.62, 10.26, 30.45], [0.81, 0.66, 53.92], [1.75, 15.07, 52.24], [0.8, 0.66, 50.56], [1.73, 15.07, 47.26], [0.78, 0.66, 45.58], [1.73, 15.07, 43.9], [0.79, 0.66, 40.6], [1.74, 15.07, 38.92], [0.79, 0.66, 37.24], [5.47, 15.06, 33.8], [4.52, 0.65, 32.12], [5.48, 15.07, 30.44], [3.63, 15.07, 53.92], [4.58, 13.47, 52.24], [3.63, 15.07, 50.56], [4.56, 13.47, 47.26], [3.61, 15.07, 45.58], [4.56, 13.47, 43.9], [3.61, 15.07, 40.6], [4.56, 13.47, 38.92], [3.62, 15.07, 37.24], [2.65, 13.46, 33.81], [1.7, 15.06, 32.13], [2.63, 13.46, 30.45], [0.81, 3.86, 53.92], [1.75, 2.26, 52.24], [0.8, 3.86, 50.56], [1.73, 2.26, 47.26], [0.78, 3.86, 45.58], [1.73, 2.26, 43.9], [0.79, 3.86, 40.6], [1.74, 2.26, 38.92], [0.79, 3.86, 37.24], [5.48, 2.25, 33.8], [4.53, 3.85, 32.12], [5.49, 2.25, 30.44], [3.63, 2.26, 53.92], [4.58, 0.66, 52.24], [3.63, 2.26, 50.56], [4.56, 0.66, 47.26], [3.61, 2.26, 45.58], [4.56, 0.66, 43.9], [3.61, 2.26, 40.6], [4.56, 0.66, 38.92], [3.62, 2.26, 37.24], [2.65, 0.65, 33.81], [1.71, 2.25, 32.13], [2.64, 0.64, 30.44], [0.81, 7.07, 53.92], [1.75, 5.46, 52.24], [0.8, 7.06, 50.56], [1.73, 5.46, 47.26], [0.78, 7.06, 45.58], [1.73, 5.46, 43.9], [0.79, 7.06, 40.6], [1.74, 5.46, 38.92], [0.79, 7.06, 37.24], [5.47, 5.45, 33.8], [4.52, 7.05, 32.12], [5.49, 5.45, 30.45], [3.63, 5.46, 53.92], [4.58, 3.86, 52.24], [3.63, 5.46, 50.56], [4.56, 3.86, 47.26], [3.61, 5.46, 45.58], [4.56, 3.86, 43.9], [3.61, 5.46, 40.6], [4.56, 3.86, 38.92], [3.62, 5.46, 37.24], [2.66, 3.85, 33.81], [1.71, 5.45, 32.13], [2.65, 3.85, 30.43], [3.63, 8.67, 53.92], [4.58, 7.06, 52.24], [3.63, 8.67, 50.56], [4.56, 7.06, 47.26], [3.61, 8.66, 45.58], [4.56, 7.06, 43.9], [3.61, 8.66, 40.6], [4.56, 7.06, 38.92], [3.62, 8.66, 37.24], [2.65, 7.06, 33.81], [1.7, 8.66, 32.13], [2.64, 7.06, 30.44]], "largest_force_eV_per_A": 0.033}, "notes_on_the_results": {"warnings": ["The joined cell has rearranged, moving an atom of Se in MoSe₂ by 1.9 Å, and another search could end elsewhere.", "Alone, the slab of MoSe₂ has rearranged, moving an atom of Mo by 1.8 Å, much as in the joined cell. Its bare levels are that slab's, and the work is measured against it."]}, "run_times": ["structure search with the learned potential PET-MAD and D3 (208 atoms): 309 s on 16 vCPUs (AMD EPYC).", "r²SCAN+rVV10 potentials and edges of a bulk crystal in our DFT code, 2 runs (4 to 6 atoms): 5 to 7 s each on 16 vCPUs (AMD EPYC, Intel Xeon).", "HSE06 band edges of a bulk crystal in our DFT code, 2 runs (4 to 6 atoms): 9 s each on 16 vCPUs (AMD EPYC).", "r²SCAN+rVV10 relaxation of a slab in our DFT code, 3 runs (88 to 208 atoms): 101 to 1,258 s each on 16 vCPUs (AMD EPYC).", "r²SCAN+rVV10 single point of a slab in our DFT code, 3 runs (88 to 208 atoms): 69 to 785 s each on 16 vCPUs (AMD EPYC)."]}